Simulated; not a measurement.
{"property": "ideal shear strength", "host": "Mo3Al", "host_structure": "Cr3Si-type", "load": "shear on (0 0 1) along [0 1 0]", "series": ["Ideal strengths of Cr3Si-type Mo3Al", "The ideal strength of Cr3Si-type crystals in shear on (0 0 1) along [0 1 0]"], "definition": "The crystal's (0 0 1) planes, whose normal is z, are sheared evenly towards [0 1 0], which is x, with its atoms and the other five stresses relaxed. The ideal strength is the first peak of the true stress against the engineering strain, along a path that keeps the cell's periodicity and the symmetry that the load leaves. It is an upper bound for a crystal with no defects, and real ones usually fail far below it.", "method": "r²SCAN, PBEsol and RPBE each relaxed the crystal and followed its own path, in VASP 6.6.1 (a patched build), in a cell of 8 atoms with 686 k-points and Methfessel–Paxton smearing of 0.2 eV. All values are from plane waves to 600 eV and the PAW datasets Mo_sv_GW and Al. Stresses were corrected for the basis's Pulay stress. An optimiser of ours relaxed whatever the load's symmetry leaves free, until what was left should change the stress by about 1% or 0.02 GPa, though a point, even the peak, can be some 6% high where the crystal is about to give way. The highest point was then nudged, within that symmetry, and relaxed again more tightly. A fall of under 2% or 0.12 GPa isn't counted as a peak. The peak is the highest calculated point, so its strain can be off by half a step, and its stress can be about 2% low. The runs had no spin, and at the highest stress a start from parallel moments found no lower state. r²SCAN's path was tested near its highest stress, and further back if it was unstable there. The test took the phonons by finite displacements (Phonopy), at the 2 wavevectors of a supercell of 16 atoms with 160 k-points, and long waves in every direction from the elastic constants under that stress. It misses instabilities at other wavevectors, and any that has healed by that strain. Wavevectors are in the conventional cell's reciprocal vectors. There is no spin–orbit coupling, zero-point motion or temperature.", "known_errors": "On the cases calculated so far, the main method missed its check against published measurements, most of them taken from abstracts or at second hand: a crystal's lowest limit in shear differed from the stress at an indenter's first pop-in by 38% (1.9 GPa) at the median of 22 crystals, and was the higher in 12, and the order was right in 83% of the pairs whose measurements differ by over 30%. In a sample of cases, a finer k-mesh with less smearing moved most peaks by under 1%, but several metals' by up to 7%. Where a curve pauses, the mesh can also decide whether that pause counts as the first peak, and so change the value severalfold. Single points in a second code, our DFT code, on the same structures gave most peak stresses within 2%, and all over 1 GPa within 6%. A metal's first slope is less certain than its peak. ", "peak_stress_GPa": {"r2SCAN": 24.1, "PBEsol": 23.8, "RPBE": 21.4}, "agreement": "The methods span 2.7 GPa, or 12% of their mean size.", "strain_at_the_peak_percent": {"r2SCAN": 31.5, "PBEsol": 31.5, "RPBE": 31.5}, "how_the_path_ends": {"r2SCAN, PBEsol and RPBE": "The stress passes through a smooth peak."}, "earlier_instability": "In r²SCAN no tested phonon or long wave is clearly unstable at a strain of 28.0%, where the stress is 97% of its highest.", "peak_stress_over_modulus_under_this_load_r2SCAN": 0.216, "unstrained_crystal": {"space_group": "Pm-3n (223)", "conventional_cell_to_which_the_indices_refer": {"r2SCAN": {"a_ang": 4.946}, "PBEsol": {"a_ang": 4.921}, "RPBE": {"a_ang": 4.991}}, "modulus_under_this_load_from_the_elastic_constants_r2SCAN_GPa": 112, "the_same_from_a_parabola_through_the_path's_first_three_points_r2SCAN_GPa": 112, "structure_r2SCAN": {"cell_ang": [[0.0, -4.946, 0.0], [4.946, 0.0, 0.0], [0.0, 0.0, 4.946]], "atoms_ang": ["Mo 0.000 -1.236 2.473", "Mo 0.000 -3.709 2.473", "Mo 1.236 -2.473 0.000", "Mo 3.709 -2.473 0.000", "Mo 2.473 0.000 1.236", "Mo 2.473 0.000 3.709", "Al 0.000 0.000 0.000", "Al 2.473 -2.473 2.473"]}}, "path_r2SCAN": {"columns": ["strain_percent", "stress_GPa", "energy_meV_per_atom", "volume_change_percent", "strain_along_z_percent", "the_Mo–Al_bond_that_stretches_most_ang"], "rows": ["0.0 | 0.0 | 0.0 | 0.0 | 0.0 | 2.765", "1.4 | 1.57 | 1.0 | 0.0 | 0.0 | 2.778", "3.5 | 3.9 | 6.4 | 0.1 | 0.0 | 2.8", "7.0 | 7.7 | 25.6 | 0.2 | 0.2 | 2.838", "10.5 | 11.3 | 57.0 | 0.5 | 0.4 | 2.881", "14.0 | 14.7 | 99.8 | 0.8 | 0.6 | 2.926", "17.5 | 17.6 | 152.7 | 1.2 | 1.0 | 2.974", "21.0 | 20.0 | 214.2 | 1.8 | 1.4 | 3.023", "24.5 | 22.0 | 282.6 | 2.5 | 1.9 | 3.073", "28.0 | 23.4 | 356.2 | 3.3 | 2.5 | 3.126", "31.5 | 24.1 | 433.0 | 4.0 | 3.2 | 3.188", "35.0 | 24.0 | 510.3 | 4.9 | 4.0 | 3.255", "38.5 | 23.3 | 586.2 | 5.9 | 4.8 | 3.328"]}, "tests_of_stability_r2SCAN": {"columns": ["strain_percent", "lowest_phonon", "stiffness_of_the_softest_long_wave_GPa"], "rows": ["28.0 | 0.94 THz at Γ | 26.0"]}, "path_PBEsol_strain_percent_and_stress_GPa": "0.0 0.0; 1.4 1.56; 3.5 3.89; 7.0 7.69; 10.5 11.3; 14.0 14.6; 17.5 17.5; 21.0 20.0; 24.5 21.9; 28.0 23.2; 31.5 23.8; 35.0 23.6; 38.5 23.0", "path_RPBE_strain_percent_and_stress_GPa": "0.0 0.0; 1.4 1.42; 3.5 3.53; 7.0 6.98; 10.5 10.3; 14.0 13.2; 17.5 15.8; 21.0 18.0; 24.5 19.7; 28.0 20.9; 31.5 21.4; 35.0 21.3; 38.5 20.6", "at_the_highest_stress_r2SCAN": {"space_group": "P2/m (10)", "stresses_xx_yy_zz_yz_xz_xy_GPa_tension_positive": [-0.02, -0.01, -0.03, 0.0, 24.1, 0.0], "bonds_in_the_cell_with_their_lengths_unstrained_and_here_ang": ["2 Mo–Al: 2.76 to 3.19", "2 Mo–Al: 2.76 to 3.10", "1 Mo–Mo: 2.47 to 2.76", "4 Mo–Al: 2.76 to 2.94", "1 Mo–Mo: 2.47 to 2.61", "1 Mo–Mo: 2.47 to 2.58", "4 Mo–Al: 2.76 to 2.81", "4 more sets", "1 Mo–Mo: 2.47 to 2.43", "2 Mo–Al: 2.76 to 2.65", "2 Mo–Al: 2.76 to 2.52"], "new_neighbours_ang": ["4 Mo–Mo: 2.73", "4 Mo–Mo: 2.82"], "structure": {"cell_ang": [[0.0, -4.902, 0.0], [5.032, 0.0, 0.0], [1.558, 0.0, 5.102]], "atoms_ang": ["Mo 0.779 -1.231 2.551", "Mo 0.779 -3.672 2.551", "Mo 1.304 -2.451 0.061", "Mo 3.728 -2.451 -0.061", "Mo 2.841 0.000 1.248", "Mo 3.748 0.000 3.855", "Al 0.000 0.000 0.000", "Al 3.295 -2.451 2.551"]}}, "run_times": ["r²SCAN relaxation of the crystal, in VASP (8 atoms): 338 s on 32 vCPUs (Intel Xeon).", "r²SCAN relaxations along the path, in VASP, 2 runs (8 atoms): 1,219 to 1,279 s each on 32 vCPUs (AMD EPYC).", "r²SCAN single point at the peak, and a trial of moments, in VASP (8 atoms): 528 s on 32 vCPUs (AMD EPYC).", "r²SCAN phonons and stiffness of the unstrained crystal, in VASP (32 atoms): 2,117 s on 32 vCPUs (Intel Xeon).", "r²SCAN phonons and stiffness of the strained crystal, in VASP (16 atoms): 7,023 s on 32 vCPUs (Intel Xeon).", "PBEsol relaxation of the crystal, in VASP (8 atoms): 53 s on 32 vCPUs (AMD EPYC).", "PBEsol relaxations along the path, in VASP (8 atoms): 1,259 s on 32 vCPUs (AMD EPYC).", "RPBE relaxation of the crystal, in VASP (8 atoms): 47 s on 32 vCPUs (AMD EPYC).", "RPBE relaxations along the path, in VASP (8 atoms): 1,091 s on 32 vCPUs (AMD EPYC)."]}